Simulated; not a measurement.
{"material": "Fd-3m ZrMo₂(110) on Ibam Ba₂ZnBi₂(011)", "family": "metals on semiconductors and insulators", "design": {"substrate": "Ba2ZnBi2", "film": "ZrMo2", "fit": 1}, "method": "One abrupt interface between two stoichiometric slabs in vacuum, at 0 K, with the film strained to the substrate. Indices are on the axes of each space group's standard setting. Each crystal was relaxed beforehand in r²SCAN+rVV10 in VASP. The learned potential PET-MAD ranked its faces and endings, and with D3 chose the arrangement, and but for magnetic metals and some other magnets set the film's thinning and inner displacements and each slab's far face, which DFT holds as they are. r²SCAN+rVV10 in our DFT code (PAW, 480 eV, dipole correction) relaxed up to 6 Å on each side of the interface, and the same atoms of each slab alone, for up to three pairs of endings. The values are those of the pair with the highest work of separation less the cost of its two cuts, which is the potential's less what the bare slabs gain in DFT. Band edges are those of the unstrained bulk crystals in HSE06, plus any spin–orbit shift from r²SCAN in VASP, lined up by the atoms' potentials in each slab's middle, and followed to the interface along any field there.", "check_against_measurements": {"summary": "The barriers were compared with published measurements on 249 pairs, whatever face was measured and with a pair's two barriers related by its measured gap, and were 0.45 eV off for electrons and 0.53 for holes (root mean square), with the largest misses on wide gaps. Their differences between two substrates under one metal beat predicting none, though for electrons only narrowly without the gaps of over 5 eV, but those between two metals on one substrate didn't: they were 0.44 eV off against 0.38, though 70% of those measured at 0.2 eV or more had the right sign. The works were compared with those of 62 pairs, mostly from liquid drops on ceramics or glass and then raised by 28% (the median by which the solid metals' calculated surface energies exceed their liquids' measured surface tensions), and were 0.76 J/m² too high on average, most of all on nitrides, SiC and diamond, and their differences were worse than predicting none (1.04 against 0.54 J/m²). The dipole is unchecked. Where two metals' barriers were calculated to differ by 0.65 eV or more, the measured difference was typically a third of that, so a ranking of metals is the calculation's, and may not hold in real contacts. The 25 electron barriers that were calculated at 0.6 eV or less, with 1.5 eV or more for holes, were 0.5 eV too low on average. About a fifth of the library was added after this comparison: most of its magnets, ordered alloys and semimetals, every crystal of over 24 atoms, and those with Pr, Nd or a noble gas. Eleven electron barriers with those metals, seven of them Cr's, were then 0.77 eV off, or 0.43 without Cr on BN, which was 2.2 eV too low. Three more were stopped unfinished.", "properties": {"electron barrier": {"bar": "missed, with an error in a change of substrate of 0.63 eV, against a bar of 0.40 and 1.31 for predicting no change", "least_change_taken_as_resolved": "0.65 eV"}, "hole barrier": {"bar": "missed, with an error in a change of substrate of 0.80 eV, against a bar of 0.40 and 1.71 for predicting no change", "least_change_taken_as_resolved": "0.8 eV"}}, "failed": {"a barrier's change between two metals on one substrate": "an error of 0.44 eV, against a bar of 0.40 and 0.38 for predicting no change", "work of separation": "an error in a change of 1.04 J/m², against a bar of 0.45 and 0.54 for predicting no change"}}, "known_limit": "Against measurements of liquid metals on crystals with a gap, this method's works of separation did worse than predicting no change. They are those of ideal, clean faces, and can be many times the measured ones, above all on diamond, SiC and nitrides. Our DFT code often warns that a k-mesh, which is shifted off Γ, lacks the crystal's symmetry. For 107 bulk crystals with that warning, the HSE06 gaps were within 0.1 eV of VASP's. Its effect on the slabs is untested.", "warnings": ["Spin–orbit coupling may close or invert Ba₂ZnBi₂'s gap, which these edges don't allow for, so they may be out by a few tenths of an eV.", "Nothing tests how far the two crystals would react in time, or whether this interface could be grown. Other faces, endings or oxygen contents can give very different values."], "caution": "Some of these results are doubtful; see the notes after them.", "substrate": {"formula": "Ba2ZnBi2", "space_group": "Ibam", "lattice_lengths_A": [7.304, 14.387, 7.094], "face": "(011)", "cells_in_the_ending": 1, "outer_planes_before_relaxing": "BaBi, Zn at 0.9 Å, BaBi at 1.7 Å", "on_the_relaxed_bare_face": "each element's outermost atom lies at a depth of 0.0 Å for Bi, 0.2 Å for Ba and 0.9 Å for Zn", "hse06_gap_eV": 0.03, "r2scan_rvv10_gap_without_spin_orbit_coupling_eV": 0.37, "spin_orbit_coupling_included": true, "bare_ionisation_energy_eV": 3.21, "bare_electron_affinity_eV": 3.18}, "film": {"formula": "ZrMo2", "space_group": "Fd-3m", "lattice_lengths_A": [7.587, 7.587, 7.587], "face": "(110)", "cells_in_the_ending": 1, "outer_planes_before_relaxing": "Zr₂Mo₂, Mo₂ at 1.3 Å, Zr₂Mo₂ at 2.7 Å", "on_the_relaxed_bare_face": "each element's outermost atom lies at a depth of 0.0 Å for Mo and 0.1 Å for Zr", "note": "The lattice lengths are the unstrained crystal's, and the bare levels the strained film's.", "bare_work_function_eV": 4.03}, "fit": "3 cells of ZrMo₂(110) on 2 of Ba₂ZnBi₂(011), with [001] along [100], in 117.2 Å² and 160 atoms; the film is strained by −0.3% and −3.7% in the plane and +1.9% along its normal", "values": {"electron_barrier_eV": 0.09, "hole_barrier_eV": -0.06, "work_of_separation_J_per_m2": 2.03, "shortest_distance_across_A": 2.66, "interface_dipole_eV": 0.76}, "standard_errors": {"electron_barrier_eV": 0.2, "hole_barrier_eV": 0.2, "interface_dipole_eV": 0.2}, "definitions": {"electron_barrier_eV": "The substrate's conduction edge less the Fermi level.", "hole_barrier_eV": "The Fermi level less the substrate's valence edge.", "work_of_separation_J_per_m2": "The energy to part the interface into two relaxed slabs, with the film still strained.", "shortest_distance_across_A": "The shortest distance between an atom of the substrate and one of the film.", "interface_dipole_eV": "How far joining raises the film's levels against the substrate's, from where a common vacuum level puts them.", "standard_errors": "Rough allowances for tied endings, a field in a slab, charge in r²SCAN's bands or a semimetal's gap on the k-mesh. They aren't statistical, and leave out the method's own error."}, "search": ["the learned potential PET-MAD, with D3's dispersion, relaxed 32 placings of 3 pairs of endings, and has a work of separation of 2.06 J/m² for this one", "Ba₂ZnBi₂ ends, before relaxing and in one cell of its face, in BaBi, Zn at 0.9 Å, BaBi at 1.7 Å", "ZrMo₂ ends, before relaxing and in one cell of its face, in Zr₂Mo₂, Mo₂ at 1.3 Å, Zr₂Mo₂ at 2.7 Å"], "other_endings": ["in the same DFT with ZrMo₂ ending in Mo, Zr₂Mo₂ at 1.3 Å, Mo₂ at 2.7 Å (the cut goes through a plane of Mo₂, and leaves it partly filled, with Mo), which ranks 0.09 J/m² behind: electron barrier 0.11 eV, hole barrier −0.07 eV, dipole +0.81 eV and work of separation 1.96 J/m², with a bare work function of 4.09 eV for ZrMo₂ and Mo–Zn nearest across (its joined cell's furthest atom, of Zn, moved 2.22 Å; less sure, for charge in r²SCAN's own bands, a negative barrier, a rearranged joined cell and the start of a reaction or of mixing)", "in the same DFT with ZrMo₂ ending in Mo₂, Zr₂Mo₂ at 1.3 Å, Mo₂ at 2.7 Å, which ranks 0.11 J/m² behind: electron barrier 0.17 eV, hole barrier −0.14 eV, dipole +0.47 eV and work of separation 1.95 J/m², with a bare work function of 3.81 eV for ZrMo₂ and Mo–Zn nearest across (its joined cell's furthest atom, of Zn, moved 1.75 Å; less sure, for a negative barrier, a rearranged joined cell and the start of a reaction or of mixing)"], "bonding": "shortest distance across 2.66 Å (Mo–Zn, the film's atom first); contacts within 1.17 times their covalent radii and 0.7 Å of both atoms' shortest: Mo–Zn 4.3 per nm² at 2.66–2.75 Å, Mo–Bi 10.2 per nm² at 2.94–3.17 Å, Zr–Zn 3.4 per nm² at 3.00–3.29 Å, Zr–Bi 10.2 per nm² at 3.06–3.51 Å, Zr–Ba 2.6 per nm² at 3.42–3.67 Å", "structure": {"cell_A": [[7.304, 0.0, 0.0], [0.0, 16.041, 0.0], [0.0, 0.0, 48.0]], "symbols": "Bi Ba Zn Ba Bi Bi Ba Zn Ba Bi Bi Ba Zn Ba Bi Bi Ba Zn Ba Bi Bi Ba Zn Ba Bi Bi Ba Zn Ba Bi Bi Ba Zn Ba Bi Bi Ba Zn Ba Bi Bi Ba Zn Ba Bi Bi Ba Zn Ba Bi Bi Ba Zn Ba Bi Bi Ba Zn Ba Bi Bi Ba Zn Ba Bi Bi Ba Zn Ba Bi Mo Mo Zr Zr Mo Mo Mo Mo Zr Zr Mo Mo Mo Mo Zr Zr Mo Mo Mo Mo Zr Zr Mo Mo Mo Mo Zr Zr Mo Mo Mo Mo Zr Zr Mo Mo Mo Mo Zr Zr Mo Mo Mo Mo Zr Zr Mo Mo Mo Mo Zr Zr Mo Mo Mo Mo Zr Zr Mo Mo Mo Mo Zr Zr Mo Mo Mo Mo Zr Zr Mo Mo Mo Mo Zr Zr Mo Mo Mo Mo Zr Zr Mo Mo Mo Mo Zr Zr Mo Mo", "substrate_atoms": 70, "positions_from_the_learned_potential_A": [[5.77, 3.57, 6.8], [2.05, 3.3, 7.1], [6.79, 5.76, 7.81], [5.77, 0.45, 8.53], [2.15, 0.1, 8.66], [1.48, 5.23, 10.0], [5.04, 4.83, 10.3], [7.27, 7.41, 10.96], [1.51, 1.92, 11.72], [5.18, 1.63, 11.86], [5.78, 6.74, 13.29], [2.14, 6.45, 13.44], [3.65, 0.96, 14.17], [5.79, 3.49, 14.9], [2.12, 3.2, 15.04], [5.18, 0.29, 16.48], [5.16, 8.02, 16.62], [3.65, 2.53, 17.35], [1.51, 5.06, 18.08], [5.18, 4.77, 18.22], [2.12, 1.86, 19.66], [5.79, 1.57, 19.8], [3.65, 4.1, 20.53], [5.79, 6.63, 21.26], [2.12, 6.34, 21.4], [5.16, 3.35, 22.98], [1.4, 3.08, 22.72], [3.44, 5.49, 23.86], [5.7, 0.23, 24.96], [5.21, 8.15, 24.3], [2.7, 5.66, 27.48], [6.3, 5.38, 25.77], [4.62, 8.1, 27.02], [3.08, 2.69, 25.99], [6.74, 2.59, 27.53], [2.12, 11.59, 6.8], [5.7, 11.32, 7.1], [3.14, 13.78, 7.81], [2.12, 8.47, 8.53], [5.8, 8.12, 8.66], [5.13, 13.25, 10.0], [1.38, 12.85, 10.3], [3.62, 15.43, 10.96], [5.16, 9.94, 11.72], [1.53, 9.65, 11.86], [2.12, 14.76, 13.29], [5.79, 14.47, 13.44], [0.0, 8.98, 14.17], [2.14, 11.51, 14.9], [5.78, 11.22, 15.04], [1.53, 8.31, 16.48], [1.51, 16.04, 16.62], [0.0, 10.55, 17.35], [5.16, 13.08, 18.08], [1.53, 12.79, 18.22], [5.78, 9.88, 19.66], [2.14, 9.59, 19.8], [0.0, 12.12, 20.53], [2.14, 14.65, 21.26], [5.78, 14.36, 21.4], [1.46, 11.41, 23.03], [5.05, 11.24, 22.66], [7.21, 13.57, 24.06], [1.84, 8.16, 24.5], [1.77, 15.98, 24.52], [6.76, 13.61, 27.48], [3.43, 13.32, 25.64], [2.81, 16.02, 27.77], [6.79, 10.56, 26.11], [2.79, 10.59, 27.5], [6.56, 8.1, 41.19], [2.91, 5.43, 41.2], [1.98, 8.11, 40.0], [0.18, 5.44, 40.0], [4.73, 6.77, 40.06], [4.73, 9.44, 40.06], [2.89, 5.43, 38.68], [6.57, 8.11, 38.68], [5.65, 5.44, 37.34], [3.81, 8.11, 37.34], [1.08, 9.44, 37.32], [1.08, 6.77, 37.32], [6.56, 8.11, 35.98], [2.9, 5.43, 35.98], [1.99, 8.11, 34.61], [0.16, 5.43, 34.61], [4.73, 6.77, 34.61], [4.73, 9.44, 34.61], [2.89, 5.44, 33.26], [6.57, 8.11, 33.27], [5.63, 5.41, 31.91], [3.85, 8.11, 31.92], [1.08, 9.44, 31.89], [1.07, 6.78, 31.87], [6.59, 8.11, 30.48], [2.9, 5.43, 30.52], [2.05, 8.13, 29.26], [0.16, 5.39, 29.3], [4.83, 6.71, 29.24], [4.86, 9.47, 29.3], [6.56, 13.45, 41.19], [2.91, 10.78, 41.2], [1.98, 13.46, 40.0], [0.18, 10.78, 40.0], [4.73, 12.11, 40.06], [4.73, 14.79, 40.06], [2.89, 10.78, 38.68], [6.57, 13.45, 38.68], [5.65, 10.78, 37.34], [3.81, 13.46, 37.34], [1.08, 14.79, 37.32], [1.08, 12.12, 37.32], [6.56, 13.46, 35.98], [2.9, 10.78, 35.98], [1.99, 13.45, 34.61], [0.16, 10.78, 34.61], [4.73, 12.12, 34.61], [4.73, 14.79, 34.61], [2.9, 10.78, 33.27], [6.57, 13.47, 33.27], [5.64, 10.81, 31.93], [3.84, 13.45, 31.9], [1.08, 14.8, 31.87], [1.1, 12.13, 31.91], [6.57, 13.48, 30.52], [2.93, 10.79, 30.52], [2.04, 13.45, 29.26], [0.18, 10.85, 29.37], [4.76, 12.15, 29.16], [4.7, 14.77, 29.15], [6.56, 2.75, 41.19], [2.91, 0.08, 41.2], [1.98, 2.76, 40.0], [0.18, 0.09, 40.0], [4.73, 1.42, 40.06], [4.73, 4.09, 40.06], [2.89, 0.09, 38.68], [6.57, 2.76, 38.68], [5.65, 0.09, 37.34], [3.81, 2.76, 37.34], [1.08, 4.1, 37.32], [1.08, 1.42, 37.32], [6.56, 2.76, 35.98], [2.9, 0.09, 35.98], [1.99, 2.76, 34.61], [0.16, 0.09, 34.61], [4.73, 1.42, 34.61], [4.73, 4.1, 34.61], [2.89, 0.09, 33.26], [6.56, 2.75, 33.26], [5.62, 0.09, 31.89], [3.83, 2.76, 31.9], [1.07, 4.09, 31.9], [1.07, 1.42, 31.88], [6.55, 2.74, 30.5], [2.88, 0.08, 30.49], [2.02, 2.76, 29.32], [0.14, 0.08, 29.21], [4.66, 1.4, 29.17], [4.72, 4.09, 29.15]], "relaxed_positions_A": [[5.77, 3.57, 6.8], [2.05, 3.3, 7.1], [6.79, 5.76, 7.81], [5.77, 0.45, 8.53], [2.15, 0.1, 8.66], [1.48, 5.23, 10.0], [5.04, 4.83, 10.3], [7.27, 7.41, 10.96], [1.51, 1.92, 11.72], [5.18, 1.63, 11.86], [5.78, 6.74, 13.29], [2.14, 6.45, 13.44], [3.65, 0.96, 14.17], [5.79, 3.49, 14.9], [2.12, 3.2, 15.04], [5.18, 0.29, 16.48], [5.16, 8.02, 16.62], [3.65, 2.53, 17.35], [1.51, 5.06, 18.08], [5.18, 4.77, 18.22], [2.12, 1.86, 19.66], [5.79, 1.57, 19.8], [3.65, 4.1, 20.53], [5.79, 6.63, 21.26], [2.12, 6.34, 21.4], [5.2, 3.34, 22.92], [1.41, 3.11, 22.74], [3.47, 5.48, 23.88], [5.74, 0.2, 24.85], [5.15, 8.11, 24.35], [2.64, 5.67, 27.54], [6.28, 5.4, 25.9], [4.47, 8.09, 27.13], [3.19, 2.71, 25.95], [6.85, 2.51, 27.51], [2.12, 11.59, 6.8], [5.7, 11.32, 7.1], [3.14, 13.78, 7.81], [2.12, 8.47, 8.53], [5.8, 8.12, 8.66], [5.13, 13.25, 10.0], [1.38, 12.85, 10.3], [3.62, 15.43, 10.96], [5.16, 9.94, 11.72], [1.53, 9.65, 11.86], [2.12, 14.76, 13.29], [5.79, 14.47, 13.44], [0.0, 8.98, 14.17], [2.14, 11.51, 14.9], [5.78, 11.22, 15.04], [1.53, 8.31, 16.48], [1.51, 16.04, 16.62], [0.0, 10.55, 17.35], [5.16, 13.08, 18.08], [1.53, 12.79, 18.22], [5.78, 9.88, 19.66], [2.14, 9.59, 19.8], [0.0, 12.12, 20.53], [2.14, 14.65, 21.26], [5.78, 14.36, 21.4], [1.47, 11.37, 22.96], [5.04, 11.21, 22.66], [7.2, 13.48, 24.09], [1.79, 8.12, 24.47], [1.82, 15.98, 24.53], [6.84, 13.62, 27.53], [3.42, 13.3, 25.69], [2.74, 16.02, 27.8], [6.69, 10.55, 26.12], [2.67, 10.52, 27.55], [6.58, 8.08, 41.29], [2.92, 5.41, 41.3], [2.0, 8.09, 40.1], [0.2, 5.42, 40.1], [4.75, 6.75, 40.16], [4.75, 9.42, 40.16], [2.91, 5.41, 38.78], [6.59, 8.09, 38.77], [5.67, 5.42, 37.44], [3.83, 8.09, 37.44], [1.1, 9.42, 37.42], [1.1, 6.75, 37.42], [6.57, 8.09, 36.08], [2.92, 5.41, 36.08], [2.01, 8.09, 34.71], [0.18, 5.41, 34.71], [4.75, 6.75, 34.71], [4.75, 9.42, 34.71], [2.93, 5.4, 33.34], [6.59, 8.09, 33.34], [5.65, 5.39, 31.97], [3.86, 8.09, 31.93], [1.1, 9.41, 31.95], [1.09, 6.76, 31.94], [6.56, 8.08, 30.54], [2.91, 5.42, 30.58], [2.01, 8.08, 29.31], [0.16, 5.32, 29.37], [4.9, 6.62, 29.3], [4.91, 9.55, 29.32], [6.58, 13.43, 41.29], [2.92, 10.76, 41.3], [2.0, 13.44, 40.1], [0.2, 10.76, 40.1], [4.75, 12.09, 40.16], [4.75, 14.77, 40.16], [2.91, 10.76, 38.78], [6.59, 13.43, 38.77], [5.67, 10.76, 37.44], [3.83, 13.44, 37.44], [1.1, 14.77, 37.42], [1.1, 12.1, 37.42], [6.57, 13.44, 36.08], [2.92, 10.76, 36.08], [2.01, 13.43, 34.71], [0.18, 10.76, 34.71], [4.75, 12.1, 34.71], [4.75, 14.77, 34.71], [2.93, 10.77, 33.35], [6.58, 13.44, 33.34], [5.65, 10.78, 31.98], [3.85, 13.43, 31.95], [1.09, 14.78, 31.95], [1.11, 12.1, 31.99], [6.58, 13.45, 30.57], [2.92, 10.76, 30.59], [2.06, 13.43, 29.32], [0.18, 10.86, 29.42], [4.78, 12.14, 29.18], [4.67, 14.76, 29.15], [6.58, 2.73, 41.29], [2.92, 0.06, 41.3], [2.0, 2.74, 40.1], [0.2, 0.07, 40.1], [4.75, 1.4, 40.16], [4.75, 4.07, 40.16], [2.91, 0.07, 38.78], [6.59, 2.74, 38.77], [5.67, 0.07, 37.44], [3.83, 2.74, 37.44], [1.1, 4.08, 37.42], [1.1, 1.4, 37.42], [6.57, 2.74, 36.08], [2.92, 0.07, 36.08], [2.01, 2.74, 34.71], [0.18, 0.07, 34.71], [4.75, 1.4, 34.71], [4.75, 4.08, 34.71], [2.91, 0.07, 33.34], [6.58, 2.73, 33.33], [5.62, 0.06, 31.92], [3.85, 2.74, 31.95], [1.1, 4.08, 31.98], [1.08, 1.4, 31.95], [6.57, 2.72, 30.56], [2.86, 0.06, 30.54], [2.05, 2.73, 29.35], [0.12, 0.05, 29.27], [4.66, 1.37, 29.16], [4.76, 4.01, 29.2]], "largest_force_eV_per_A": 0.024}, "notes_on_the_results": {"warnings": ["The Fermi level has reached r²SCAN's own conduction band, whose carriers hold it back, so the barriers are less sure. The edges are read just behind the relaxed atoms.", "A negative barrier's size isn't reliable, since the edges were corrected after the charge had settled, and the k-mesh misses the band's extremum. It means that there is little or no barrier, and that the other is about the gap.", "The joined cell has rearranged, moving an atom of Zn in Ba₂ZnBi₂ by 3.0 Å, and another search could end elsewhere.", "The crystals have begun to react or mix, and the values include that. These atoms have lost at least half of their shortest bonds to their own crystal, and are bonded to the other: 3 Bi of Ba₂ZnBi₂ (from Zn to Mo) and 1 Zn of Ba₂ZnBi₂ (from Bi to Mo)."]}, "run_times": ["structure search with the learned potential PET-MAD and D3 (160 atoms): 398 s on 16 vCPUs (AMD EPYC).", "r²SCAN+rVV10 potentials and edges of a bulk crystal in our DFT code (10 atoms): 13 s on 16 vCPUs (AMD EPYC).", "HSE06 band edges of a bulk crystal in our DFT code (10 atoms): 21 s on 16 vCPUs (AMD EPYC).", "r²SCAN+rVV10 relaxation of a slab in our DFT code, 7 runs (70 to 160 atoms): 147 to 3,018 s each on 16 vCPUs (Intel Xeon).", "r²SCAN+rVV10 single point of a slab in our DFT code, 3 runs (160 atoms): 238 to 259 s each on 60 vCPUs (AMD EPYC, Intel Xeon).", "r²SCAN+rVV10 single point of a slab in our DFT code, 4 runs (70 to 90 atoms): 109 to 156 s each on 16 vCPUs (Intel Xeon)."]}